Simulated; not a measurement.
{"formula": "La6ScSe8", "space_group": "Fm-3m", "property": "orbital make-up of the electronic states", "method": {"name": "r²SCAN+rVV10, with Löwdin's projections of the states", "program": "our DFT code", "known_error": "In our tests on 61 crystals, our DFT code and VASP agreed within 0.05 eV on a centre and 1 point on a share nine times in ten, but another choice of orbitals often changes a share by 10 to 60% of itself, and typically moves a centre by 0.1 eV, or by 0.3 for an early metal's d and 0.7 for a metal's p."}, "notes": ["Our DFT code projects the states on free atoms' orbitals, made orthogonal by Löwdin's method, and our own script averages over energy, so counts and shares are approximate.", "A shell's centre is the mean energy of the middle 80% of its filled states, over all its element's atoms, and its marks are the means around their 10% and 90% points. Its count includes its share of the bonds, so a formally empty shell has one too.", "Energies are from the Fermi level, and states are counted down to −12 eV, or −17 for La 5d, Sc 3d and Se 4p. A shell may have gaps between its marks, so its centre is a mean and needn't be a level. Weight in a distant band can pull a mark far out, and the centre too.", "Densities of states are of both spins, and are converged to about 5%, except beside narrow peaks and in dips. Those at the Fermi level are averaged over about 0.1 eV, so beside a steep edge they take in its tail.", "The rest of the states lies in shells that aren't named, such as most elements' outer s, or in no orbital, as between the atoms. Most metals' empty p shells aren't projected on, so their neighbours' counts and shares take in part of that weight.", "The d shells of La and Sc are wide enough to take in part of the neighbours' states, so their weight in the filled states and at the Fermi level can be too high.", "The f shell of La is empty in the free atom, so its count is mixed in from other states, and its weight in the filled states and at the Fermi level depends much on the projection.", "These states are calculated without spin–orbit coupling, which would split Se 4p."], "structure": {"cell": {"a": 12.044}, "sites": [["La", "24d", 0, 0.25, 0.25], ["Sc", "4a", 0, 0, 0], ["Se", "8c", 0.25, 0.25, 0.25], ["Se", "24e", 0.2333, 0, 0]], "relaxed_in": "r²SCAN+rVV10", "starting_structure": "a guess, made by putting other elements into a known structure and scaling its cell"}, "values": {"filled_shells": {"La 5d": {"electrons_per_atom": 2.0, "centre_eV": null, "lower_mark_eV": null, "upper_mark_eV": -0.4}, "La 4f": {"electrons_per_atom": 0.2, "centre_eV": -2.66, "lower_mark_eV": -4.6, "upper_mark_eV": -0.1}, "Sc 3d": {"electrons_per_atom": 1.7, "centre_eV": -3.42, "lower_mark_eV": null, "upper_mark_eV": -0.2}, "Se 4p": {"electrons_per_atom": 4.5, "centre_eV": -4.22, "lower_mark_eV": -5.3, "upper_mark_eV": -3.3}}, "states_at_the_fermi_level_per_eV_per_atom": 0.5, "mean_states_per_eV_per_atom_in_ranges_from_the_fermi_level": {"−1.5 to 0 eV": 0.22, "−0.3 to 0 eV": 0.38, "0 to 0.3 eV": 0.64, "0 to 1.5 eV": 1.21}, "shares_at_the_fermi_level_percent": {"La 5d": 54, "Sc 3d": 22, "La 4f": 13, "Se 4p": 6, "the rest": 5}, "states_at_the_fermi_level_per_eV_per_atom_of_its_element": {"La 5d": 0.68, "La 4f": 0.16, "Sc 3d": 1.62, "Se 4p": 0.055}}, "ground_state": {"method": "r²SCAN+rVV10", "program": "our DFT code", "energy_above_hull_meV_per_atom": 30, "magnetic_order": "none"}, "notes_on_the_results": {"notes": ["Part of La 5d lies far down, among the s bands, which pull its lower mark down to −10.1 eV, and can pull its centre too, which comes out at −3.60 eV, so neither is given as a value.", "Part of Sc 3d lies far down, among the s bands, which pull its lower mark down to −7.6 eV, so that isn't given as a value.", "Within 1.5 eV of the Fermi level the density of states, per eV and atom and averaged over about 0.1 eV, is highest (4.53) at the upper end of that range. Unaveraged, it is under 0.002, as in a gap or a very light band, from about −2.86 to −1.31 eV."]}, "run_times": {"this_property": ["Our DFT code, r²SCAN+rVV10 single point with density of states (15 atoms, 5×5×5 k-mesh, 10×10×10 k-mesh for the density of states): 61 s on 16 vCPUs (Intel Xeon)."]}}